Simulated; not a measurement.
{"formula": "Hf2RhPt", "space_group": "Pmc2_1", "property": "Bader charges", "method": {"name": "r²SCAN, with Bader's analysis of the density", "program": "our DFT code", "known_error": "In our tests on over 100 crystals, our DFT code's and VASP's mean charges of an element differed by 0.01 e in the median, and by about 0.3 e at most, in perchlorates, where our DFT code's match a calculation with all the electrons."}, "notes": ["A Bader charge is not an oxidation state: in a salt it's usually smaller, and in an alloy it also counts how the atoms share the space.", "Our own script averages the atoms' charges, and gives any maximum of the density on a bond between two like atoms of a non-metal or metalloid to those atoms.", "Electrons between the atoms, as in an electride, count as an atom's unless the density has a maximum there.", "The values leave out spin–orbit coupling."], "structure": {"cell": {"a": 4.389, "b": 5.358, "c": 6.187}, "sites": [["Hf", "2a", 0, 0.1109, 0], ["Hf", "2b", 0.5, 0.3935, 0.3504], ["Rh", "2a", 0, 0.4245, 0.6286], ["Pt", "2b", 0.5, 0.0931, 0.7183]], "relaxed_in": "r²SCAN", "starting_structure": "a guess, made by putting other elements into another crystal's structure, and relaxing or resizing it with learned potentials"}, "values": {"mean_charges_e": {"Hf": 1.74, "Rh": -1.58, "Pt": -1.89}, "mean_basin_volumes_Å3": {"Hf": 13.5, "Rh": 21.9, "Pt": 23.9}}, "ground_state": {"method": "r²SCAN", "program": "our DFT code", "energy_above_hull_meV_per_atom": 30, "magnetic_order": "none"}, "run_times": {"this_property": ["Our DFT code, r²SCAN single point with Bader charges (8 atoms, 588 k-points): 80 s on 4 vCPUs (AMD EPYC)."]}}